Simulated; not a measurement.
{"property": "nucleation of a metal on a surface: a small cluster, flat against heaped", "metal": "Ir", "atoms": 3, "substrate": "monolayer MoTe₂", "series": ["Ir clusters on monolayer MoTe₂, by the number of atoms", "Clusters of 3 atoms on monolayer MoTe₂, by the metal", "Clusters of 3 Ir atoms, by the substrate"], "slab": "It's one free-standing layer. Its cell has 48 atoms.", "method": "Plane-wave PAW DFT, with a dipole correction, a 2×2 k-mesh and 0.03 eV of Gaussian smearing, from which the energies are extrapolated to none. r²SCAN+rVV10 (cutoff 570 eV) chose the structures. PBEsol (420 eV) and rev-vdW-DF2 (420 eV) relaxed those again wherever they give a value, with no wider search. Each of these has its own lattice constant. In the DFT code each final energy had a search for lower electronic states with collinear spins, which doesn't try every magnetic order. There is no spin–orbit, zero-point or thermal term, and no vibrations were calculated. The free atom is in each method's lowest state, which needn't be the real atom's.", "search": "The learned potentials PET-MAD-S v1.6.0 and PET-OMat-S v1.0.0 (with D3) and a third one relaxed 390 random, grown and altered starts, and any that split or came within 4.3 Å of its periodic image was dropped. r²SCAN+rVV10 at 450 eV on a 1×1 k-mesh shifted off Γ began to relax 20 of their low structures, and went on with 9, of which 4 had the full settings. A potential also chose some of the relaxations' steps, but every structure here ends on DFT's own forces (at most 0.06 eV/Å, or 0.08 in the other relaxed methods).", "definitions": "A cluster is heaped if an atom sits on top of others, or stands over 1.2 Å above one and clearly further from the slab, so an upright one counts. Any other is called flat, and can be tilted, puckered or even three-dimensional. Either may be a saddle. One under which a bond of the slab has parted counts apart, as reacted. Reactions, alloying and defects weren't searched for. But for their difference, the energies are of the lower of flat and heaped, and a positive binding is a gain.", "known_errors": "This method missed our own marks against measurements. In r²SCAN+rVV10, dimers' binding on metals had a median error of 47% (0.09 eV; always guessing the measured median gives 34%), too strong in 6 of 14, with the right sign in 10 of 11 changes over 0.1 eV. Lone atoms' binding, nearly all on metals, had a median error of 26% (0.53 eV; always guessing the measured median gives 15%), too strong in 21 of 26, with the right sign in 48 of 62 changes over 0.1 eV. Whether the flat cluster of six is the lower gave the observed wetting in 50 of 59 pairs, and wrongly said 'wets' in 9 and 'does not wet' in 0, while guessing that metals alone are wetted gets 50. No nitride, silica or passivated face was among these. A search of twice the effort from another seed, on 25 random pairs of this sort, ended over 0.1 eV lower for 8 of 129 structures and as much higher for 1 (by at most 1.2 eV, or 11% of that one's binding against free atoms). It found 6 forms that the first hadn't, and missed 3. With a denser mesh (and a metal one layer thicker) or a wider sheet, the binding per atom of 12 clusters of four against free atoms moved by at most 0.09 eV (2%). Heaped less flat moved by at most 0.11 eV (10% of its mean size), but for one case whose new search missed the lowest heap, by 2.0 eV.", "doubts": ["Some of these results are doubtful; see the notes after them."], "note": "Its flat form's atoms differ in height by 1.0 Å, so that form isn't a level layer.", "energies_eV": {"heaped less flat, for the whole cluster (positive if flat is lower)": {"r²SCAN+rVV10": -0.26, "PBEsol": -0.11}, "binding per atom, against lone adatoms": {"r²SCAN+rVV10": 0.85, "PBEsol": 0.81, "rev-vdW-DF2": 0.85}, "binding of the last atom, against a lone adatom": {"r²SCAN+rVV10": 2.16, "PBEsol": 1.95, "rev-vdW-DF2": 2.0}, "energy per atom over the bulk metal": {"r²SCAN+rVV10": 3.29, "PBEsol": 3.3, "rev-vdW-DF2": 3.2}, "binding per atom, against free atoms": {"r²SCAN+rVV10": 4.29, "PBEsol": 5.07, "rev-vdW-DF2": 4.51}}, "agreement_on_the_sign": {"heaped less flat, for the whole cluster (positive if flat is lower)": "all 2 methods agree", "binding per atom, against lone adatoms": "all 3 methods agree"}, "changes_of_form": ["In rev-vdW-DF2 the flat cluster became heaped."], "reacted_over_the_lowest_intact_in_r²SCAN+rVV10_eV": -3.82, "structures_in_r²SCAN+rVV10": {"surface_cell_ang": [[14.16, 0.0], [7.08, 12.26]], "flat": {"shape": "planar", "raised_atoms": 0, "distances_between_neighbours_ang": [2.41, 2.41], "each_atom's_nearest_in_the_slab_ang": ["Te 2.49, Te 2.50, Te 2.55", "Te 3.03, Te 3.03, Te 3.38", "Te 2.49, Te 2.50, Te 2.55"], "heights_over_the_clean_slab's_highest_atom_but_H_ang": [1.27, 2.32, 1.27], "largest_move_of_a_slab_atom_but_H_ang": 0.23, "bader_charge_e": -0.98, "atoms'_Hirshfeld_moments_muB": [0.1, 1.0, 0.1], "moment_of_the_cell_muB": 1.0, "highest_filled_and_lowest_empty_level_on_the_mesh_from_the_vacuum_eV": [-4.79, -4.4], "binding_within_the_cluster_lifted_off_and_frozen_eV": 7.22, "binding_of_that_frozen_cluster_to_the_slab_eV": 5.38, "distance_to_its_periodic_image_ang": 10.6, "atoms_from_its_middle_ang": ["Ir 1.25 1.33 -0.35", "Ir -0.71 0.41 0.70", "Ir -0.53 -1.75 -0.35"], "nearest_slab_atoms_ang": ["Te -0.64 2.45 -1.54", "Te -2.44 -0.67 -1.54", "Te 1.47 -0.85 -1.55", "Te -0.47 -3.97 -1.58", "Te 3.20 2.40 -1.58", "Mo 1.32 1.35 -3.32", "Mo -0.50 -1.82 -3.32"]}, "heaped": {"shape": "planar", "raised_atoms": 1, "distances_between_neighbours_ang": [2.4, 2.4, 3.27], "each_atom's_nearest_in_the_slab_ang": ["Te 3.47", "Te 2.48, Te 2.53, Te 2.57", "Te 2.48, Te 2.53, Te 2.57"], "heights_over_the_clean_slab's_highest_atom_but_H_ang": [3.05, 1.29, 1.29], "largest_move_of_a_slab_atom_but_H_ang": 0.23, "bader_charge_e": -0.88, "atoms'_Hirshfeld_moments_muB": [1.7, 0.3, 0.3], "moment_of_the_cell_muB": 3.0, "highest_filled_and_lowest_empty_level_on_the_mesh_from_the_vacuum_eV": [-4.65, -4.33], "binding_within_the_cluster_lifted_off_and_frozen_eV": 7.29, "binding_of_that_frozen_cluster_to_the_slab_eV": 5.57, "distance_to_its_periodic_image_ang": 10.9, "atoms_from_its_middle_ang": ["Ir -0.04 0.02 1.18", "Ir -0.80 -1.43 -0.59", "Ir 0.84 1.40 -0.59"], "nearest_slab_atoms_ang": ["Te 0.99 -0.57 -2.08", "Te -2.79 -0.48 -1.83", "Te -0.98 2.66 -1.83", "Te 2.78 2.62 -1.75", "Te -0.88 -3.72 -1.75", "Mo -0.97 -1.62 -3.63", "Mo 0.92 1.65 -3.63"]}, "reacted": {"shape": "planar", "distances_between_neighbours_ang": [2.49, 2.49, 2.66], "each_atom's_nearest_in_the_slab_ang": ["Te 2.55, Te 2.57, Te 2.58, Mo 2.88", "Mo 2.39, Mo 2.55, Mo 2.55, Te 2.63", "Te 2.55, Te 2.57, Te 2.58, Mo 2.88"], "heights_over_the_clean_slab's_highest_atom_but_H_ang": [0.91, -0.93, 0.91], "slab_bonds_parted": {"Mo–Te": 3}, "largest_move_of_a_slab_atom_but_H_ang": 2.81, "bader_charge_e": -1.11, "atoms'_Hirshfeld_moments_muB": [0.2, 0.1, 0.2], "moment_of_the_cell_muB": 3.0, "highest_filled_and_lowest_empty_level_on_the_mesh_from_the_vacuum_eV": [-4.71, -4.46], "distance_to_its_periodic_image_ang": 11.5, "atoms_from_its_middle_ang": ["Ir -0.37 1.32 0.61", "Ir -0.59 -0.34 -1.23", "Ir 0.96 -0.98 0.61"], "nearest_slab_atoms_ang": ["Mo -2.48 -1.43 -2.19", "Mo 1.60 -1.22 -2.19", "Mo -0.26 2.00 -2.19", "Te -0.64 -0.37 2.50", "Te 1.33 -3.35 -0.33", "Te -2.23 2.83 -0.33", "Te 3.25 -0.16 -0.25", "Te 1.49 2.89 -0.25", "Te -0.34 -0.19 -3.84"]}}, "lone_adatom": {"binding_against_the_free_atom_eV": {"r²SCAN+rVV10": 3.44, "PBEsol": 4.26, "rev-vdW-DF2": 3.66}, "in_r²SCAN+rVV10": {"each_atom's_nearest_in_the_slab_ang": ["Te 2.48, Te 2.48, Te 2.48, Mo 2.79"], "heights_over_the_clean_slab's_highest_atom_but_H_ang": [1.1], "largest_move_of_a_slab_atom_but_H_ang": 0.27, "bader_charge_e": -0.5, "atoms'_Hirshfeld_moments_muB": [0.5], "moment_of_the_cell_muB": 1.0, "highest_filled_and_lowest_empty_level_on_the_mesh_from_the_vacuum_eV": [-4.81, -4.51]}}, "free_atom's_unpaired_electrons": {"r²SCAN+rVV10": 3.0, "PBEsol": 3.0, "rev-vdW-DF2": 3.0, "HSE06+D3(BJ)": 3.0}, "bulk_metal_cohesive_energy_eV": {"r²SCAN+rVV10": 7.58, "PBEsol": 8.38, "rev-vdW-DF2": 7.71}, "clean_slab_in_r²SCAN+rVV10": {"band_edges_from_the_vacuum_on_a_3x3_mesh_through_Gamma_eV": [-5.07, -3.9]}, "other_runs": "Those of the lone adatom, the clean slab and the other references are in this pair's record of two atoms, and each smaller cluster's in its own.", "notes_on_the_results": {"doubts": ["With 2 and 3 Ir a reacted structure lies lower in r²SCAN+rVV10, so the intact ones that the energies use are only metastable."]}, "run_times": ["relaxations with a learned potential, and not DFT, 4 runs (51 atoms): 1 to 14 s each on one shared H100.", "search for a cluster's structures on the learned potential PET-MAD-S v1.6.0 (51 atoms): 204 s on 8 vCPUs (AMD EPYC).", "search for a cluster's structures on the learned potential PET-OMat-S v1.0.0 (51 atoms): 167 s on 8 vCPUs (AMD EPYC).", "r²SCAN+rVV10 points of a first look at a cluster, in the DFT code, 10 runs (51 atoms): 316 to 756 s each on 8 vCPUs (AMD EPYC, AMD EPYC 9755, Intel Xeon).", "r²SCAN+rVV10 points of a first look at a cluster (first steps chosen on PET-MAD-S v1.6.0, corrected to them), in the DFT code, 4 runs (51 atoms): 687 to 852 s each on 8 vCPUs (AMD EPYC 9755, Intel Xeon).", "r²SCAN+rVV10 points of a first look at a cluster (first steps chosen on PET-OMat-S v1.0.0, corrected to them), in the DFT code, 6 runs (51 atoms): 235 to 673 s each on 8 vCPUs (AMD EPYC, AMD EPYC 9755, Intel Xeon).", "r²SCAN+rVV10 points that relax a cluster (first steps chosen on PET-OMat-S v1.0.0, corrected to them), in the DFT code, 5 runs (51 atoms): 281 to 1,989 s each on 8 vCPUs (AMD EPYC, Intel Xeon).", "r²SCAN+rVV10 points that relax a cluster (first steps chosen on PET-MAD-S v1.6.0, corrected to them), in the DFT code, 2 runs (51 atoms): 192 to 837 s each on 8 vCPUs (Intel Xeon).", "r²SCAN+rVV10 points that relax a cluster, in the DFT code, 2 runs (51 atoms): 148 to 268 s each on 8 vCPUs (Intel Xeon).", "r²SCAN+rVV10 points that relax a cluster, with the search for lower states (first steps chosen on PET-OMat-S v1.0.0, corrected to them), in the DFT code, 2 runs (51 atoms): 698 to 887 s each on 16 vCPUs (AMD EPYC, Intel Xeon).", "r²SCAN+rVV10 points that relax a cluster, with the search for lower states (first steps chosen on PET-MAD-S v1.6.0, corrected to them), in the DFT code (51 atoms): 1,172 s on 16 vCPUs (Intel Xeon).", "r²SCAN+rVV10 points that relax a cluster, with the search for lower states, in the DFT code (51 atoms): 858 s on 16 vCPUs (AMD EPYC).", "PBEsol points that relax a cluster, with the search for lower states (first steps chosen on PET-OMat-S v1.0.0, corrected to them), in the DFT code (51 atoms): 166 s on 16 vCPUs (AMD EPYC 9R45).", "rev-vdW-DF2 points that relax a cluster, with the search for lower states (first steps chosen on PET-OMat-S v1.0.0, corrected to them), in the DFT code (51 atoms): 1,610 s on 16 vCPUs (AMD EPYC 9755).", "r²SCAN+rVV10 single points of a cluster lifted off its slab, with the search for lower states, in the DFT code, 2 runs (3 atoms): 461 to 832 s each on 8 vCPUs (AMD EPYC 9755).", "PBEsol points that relax a cluster, with the search for lower states (first steps chosen on PET-MAD-S v1.6.0, corrected to them), in the DFT code (51 atoms): 289 s on 16 vCPUs (AMD EPYC).", "rev-vdW-DF2 points that relax a cluster, with the search for lower states (first steps chosen on PET-MAD-S v1.6.0, corrected to them), in the DFT code (51 atoms): 486 s on 16 vCPUs (Intel Xeon 6975P-C)."]}